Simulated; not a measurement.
{"material": "Fd-3m NdMg₂(110) on Ia-3 Dy₂O₃(110)", "family": "metals on semiconductors and insulators", "design": {"substrate": "Dy2O3", "film": "NdMg2", "fit": 1}, "method": "One abrupt interface between two stoichiometric slabs in vacuum, at 0 K, with the film strained to the substrate. Indices are on the axes of each space group's standard setting. Each crystal was relaxed beforehand in r²SCAN+rVV10 in VASP. The learned potential PET-MAD ranked its faces and endings, and with D3 chose the arrangement, and but for magnetic metals and some other magnets set the film's thinning and inner displacements and each slab's far face, which DFT holds as they are. r²SCAN+rVV10 in our DFT code (PAW, 480 eV, dipole correction) relaxed up to 6 Å on each side of the interface, and the same atoms of each slab alone, for up to three pairs of endings. The values are those of the pair with the highest work of separation less the cost of its two cuts, which is the potential's less what the bare slabs gain in DFT. Band edges are those of the unstrained bulk crystals in HSE06, plus any spin–orbit shift from r²SCAN in VASP, lined up by the atoms' potentials in each slab's middle, and followed to the interface along any field there.", "check_against_measurements": {"summary": "The barriers were compared with published measurements on 249 pairs, whatever face was measured and with a pair's two barriers related by its measured gap, and were 0.45 eV off for electrons and 0.53 for holes (root mean square), with the largest misses on wide gaps. Their differences between two substrates under one metal beat predicting none, though for electrons only narrowly without the gaps of over 5 eV, but those between two metals on one substrate didn't: they were 0.44 eV off against 0.38, though 70% of those measured at 0.2 eV or more had the right sign. The works were compared with those of 62 pairs, mostly from liquid drops on ceramics or glass and then raised by 28% (the median by which the solid metals' calculated surface energies exceed their liquids' measured surface tensions), and were 0.76 J/m² too high on average, most of all on nitrides, SiC and diamond, and their differences were worse than predicting none (1.04 against 0.54 J/m²). The dipole is unchecked. Where two metals' barriers were calculated to differ by 0.65 eV or more, the measured difference was typically a third of that, so a ranking of metals is the calculation's, and may not hold in real contacts. The 25 electron barriers that were calculated at 0.6 eV or less, with 1.5 eV or more for holes, were 0.5 eV too low on average. About a fifth of the library was added after this comparison: most of its magnets, ordered alloys and semimetals, every crystal of over 24 atoms, and those with Pr, Nd or a noble gas. Eleven electron barriers with those metals, seven of them Cr's, were then 0.77 eV off, or 0.43 without Cr on BN, which was 2.2 eV too low. Three more were stopped unfinished.", "properties": {"electron barrier": {"bar": "missed, with an error in a change of substrate of 0.63 eV, against a bar of 0.40 and 1.31 for predicting no change", "least_change_taken_as_resolved": "0.65 eV"}, "hole barrier": {"bar": "missed, with an error in a change of substrate of 0.80 eV, against a bar of 0.40 and 1.71 for predicting no change", "least_change_taken_as_resolved": "0.8 eV"}}, "failed": {"a barrier's change between two metals on one substrate": "an error of 0.44 eV, against a bar of 0.40 and 0.38 for predicting no change", "work of separation": "an error in a change of 1.04 J/m², against a bar of 0.45 and 0.54 for predicting no change"}}, "known_limit": "Against measurements of liquid metals on crystals with a gap, this method's works of separation did worse than predicting no change. They are those of ideal, clean faces, and can be many times the measured ones, above all on diamond, SiC and nitrides. Where our DFT code holds a lanthanide's 4f shell in the core, it uses pslibrary's PAW files with an added f projector. That projector was set by agreement with VASP, so a repeat in VASP isn't wholly independent.", "warnings": ["The 4f electrons of Nd and Dy are held in the core, as for a trivalent atom, by pslibrary's PAW files with an added f projector that was set by agreement with VASP.", "Only those faces of Dy₂O₃ that have small cells were tried, so it may have one of lower energy.", "Nothing tests how far the two crystals would react in time, or whether this interface could be grown. Other faces, endings or oxygen contents can give very different values."], "caution": "Some of these results are doubtful; see the notes after them.", "substrate": {"formula": "Dy2O3", "space_group": "Ia-3", "lattice_lengths_A": [10.57, 10.57, 10.57], "face": "(110)", "cells_in_the_ending": 1, "outer_planes_before_relaxing": "DyO₃, Dy₃O₂ at 0.4 Å, O at 0.6 Å, Dy₃O₃ at 2.1 Å", "on_the_relaxed_bare_face": "each element's outermost atom lies at a depth of 0.0 Å for O and 0.2 Å for Dy", "hse06_gap_eV": 5.49, "r2scan_rvv10_gap_without_spin_orbit_coupling_eV": 4.43, "spin_orbit_coupling_included": true, "bare_ionisation_energy_eV": 6.06, "bare_electron_affinity_eV": 0.57}, "film": {"formula": "NdMg2", "space_group": "Fd-3m", "lattice_lengths_A": [8.653, 8.653, 8.653], "face": "(110)", "cells_in_the_ending": 1, "outer_planes_before_relaxing": "Nd₂Mg₂, Mg₂ at 1.5 Å", "on_the_relaxed_bare_face": "each element's outermost atom lies at a depth of 0.0 Å for Mg and 0.1 Å for Nd", "note": "The lattice lengths are the unstrained crystal's, and the bare levels the strained film's.", "bare_work_function_eV": 3.26}, "fit": "3 cells of NdMg₂(110) on 2 of Dy₂O₃(110), with [1-1-2] along [001], in 158.0 Å² and 272 atoms; the film is strained by −0.3% and −0.3% in the plane and +0.3% along its normal", "values": {"electron_barrier_eV": 0.86, "hole_barrier_eV": 4.63, "work_of_separation_J_per_m2": 1.43, "shortest_distance_across_A": 2.0, "interface_dipole_eV": 1.83}, "standard_errors": {"work_of_separation_J_per_m2": 0.03, "electron_barrier_eV": 0.1, "hole_barrier_eV": 0.1, "interface_dipole_eV": 0.1, "shortest_distance_across_A": 0.03}, "definitions": {"electron_barrier_eV": "The substrate's conduction edge less the Fermi level.", "hole_barrier_eV": "The Fermi level less the substrate's valence edge.", "work_of_separation_J_per_m2": "The energy to part the interface into two relaxed slabs, with the film still strained.", "shortest_distance_across_A": "The shortest distance between an atom of the substrate and one of the film.", "interface_dipole_eV": "How far joining raises the film's levels against the substrate's, from where a common vacuum level puts them.", "standard_errors": "Rough allowances for tied endings, a field in a slab, charge in r²SCAN's bands or a semimetal's gap on the k-mesh. They aren't statistical, and leave out the method's own error."}, "search": ["the learned potential PET-MAD, with D3's dispersion, relaxed 128 placings of 6 pairs of endings, and has a work of separation of 1.49 J/m² for this one", "Dy₂O₃ ends, before relaxing and in one cell of its face, in DyO₃, Dy₃O₂ at 0.4 Å, O at 0.6 Å, Dy₃O₃ at 2.1 Å", "NdMg₂ ends, before relaxing and in one cell of its face, in Nd₂Mg₂, Mg₂ at 1.5 Å", "the potential has no spin, and was given Y in place of Dy and La in place of Nd"], "other_endings": ["in the same DFT with NdMg₂ ending in Mg₂, Nd₂Mg₂ at 1.5 Å, which ranks 0.05 J/m² behind: electron barrier 1.05 eV, hole barrier 4.44 eV, dipole +2.02 eV and work of separation 1.37 J/m², with a bare work function of 3.65 eV for NdMg₂ and Mg–O nearest across (its joined cell's furthest atom, of Mg, moved 2.79 Å; less sure, for a rearranged joined cell)", "in the same DFT with Dy₂O₃ ending in Dy₃O₃, DyO₃ at 0.4 Å, DyO₃ at 1.9 Å, Dy₃O₂ at 2.2 Å, which ranks 0.07 J/m² behind: electron barrier 0.92 eV, hole barrier 4.57 eV, dipole +1.97 eV and work of separation 1.36 J/m², with a bare ionisation energy of 5.86 eV for Dy₂O₃ and Mg–O nearest across (its joined cell's furthest atom, of Nd, moved 1.54 Å; less sure, for a rearranged joined cell)", "another pair of endings ties with the first, in this ranking or in the potential's alone, so its values could have come first"], "bonding": "shortest distance across 2.00 Å (Mg–O, the film's atom first); contacts within 1.17 times their covalent radii and 0.7 Å of both atoms' shortest: Mg–O 2.5 per nm² at 2.00–2.07 Å, Nd–O 5.7 per nm² at 2.25–3.00 Å, Mg–Dy 3.2 per nm² at 3.14–3.84 Å, Nd–Dy 1.9 per nm² at 3.59–3.74 Å", "structure": {"cell_A": [[6.102, 8.63, 0.0], [-12.205, 8.63, 0.0], [0.0, 0.0, 43.2]], "symbols": "Dy O O O Dy Dy O O O Dy O Dy O O Dy Dy O O Dy O Dy O O O Dy Dy O O O Dy O Dy O O Dy Dy O O Dy O Dy O O O Dy Dy O O O Dy O Dy O O Dy Dy O O Dy O Dy O O O Dy Dy O O O Dy O Dy O O Dy Dy O O Dy O Dy O O O Dy Dy O O O Dy O Dy O O Dy Dy O O Dy O Dy O O O Dy Dy O O O Dy O Dy O O Dy Dy O O Dy O Dy O O O Dy Dy O O O Dy O Dy O O Dy Dy O O Dy O Dy O O O Dy Dy O O O Dy O Dy O O Dy Dy O O Dy O Dy O O O Dy Dy O O O Dy O Dy O O Dy Dy O O Dy O Dy O O O Dy Dy O O O Dy O Dy O O Dy Dy O O Dy O Mg Mg Nd Nd Mg Mg Mg Mg Nd Nd Mg Mg Mg Mg Nd Nd Mg Mg Mg Mg Nd Nd Mg Mg Mg Mg Nd Nd Mg Mg Mg Mg Nd Nd Mg Mg Mg Mg Nd Nd Mg Mg Mg Mg Nd Nd Mg Mg Mg Mg Nd Nd Mg Mg Mg Mg Nd Nd Mg Mg Mg Mg Nd Nd Mg Mg Mg Mg Nd Nd Mg Mg", "substrate_atoms": 200, "positions_from_the_learned_potential_A": [[1.73, 5.12, 6.61], [5.41, 7.99, 6.57], [-7.06, 9.45, 6.56], [-8.28, 13.76, 6.65], [-7.83, 11.55, 6.81], [-1.75, 7.25, 6.82], [-5.72, 11.9, 6.96], [2.04, 3.06, 6.9], [-0.43, 5.51, 6.77], [-4.91, 9.81, 6.98], [-0.76, 8.54, 8.19], [4.39, 6.59, 8.19], [2.03, 6.39, 8.32], [-0.49, 2.27, 8.48], [-1.5, 4.28, 8.44], [-7.66, 8.61, 8.51], [-5.61, 14.95, 8.6], [-8.19, 10.8, 8.83], [-10.52, 10.64, 8.8], [-5.42, 8.72, 8.84], [-1.33, 7.39, 10.21], [-5.62, 11.87, 10.26], [-8.14, 14.23, 10.24], [-0.47, 5.25, 10.34], [1.72, 5.67, 10.44], [-4.4, 9.99, 10.42], [2.05, 3.47, 10.51], [0.83, 7.83, 10.58], [-11.36, 9.42, 10.6], [-7.81, 12.02, 10.66], [3.9, 8.62, 11.97], [-4.77, 13.08, 12.05], [-2.32, 6.71, 12.06], [-8.43, 10.47, 12.2], [4.58, 6.47, 12.29], [1.53, 2.16, 12.29], [-0.73, 2.48, 12.38], [2.32, 6.24, 12.52], [1.72, 8.49, 12.53], [-6.95, 12.95, 12.61], [-4.38, 9.57, 13.92], [2.2, 3.51, 14.0], [-0.85, 5.11, 14.01], [-11.21, 9.49, 14.08], [-1.72, 7.27, 14.16], [-7.82, 11.59, 14.16], [0.47, 7.7, 14.24], [5.11, 7.37, 14.31], [-6.58, 9.72, 14.33], [1.33, 5.53, 14.4], [-6.83, 12.86, 15.71], [1.33, 2.3, 15.79], [-4.05, 10.74, 15.8], [2.58, 6.61, 15.94], [-7.63, 8.63, 16.03], [-1.53, 4.32, 16.03], [-8.68, 10.65, 16.12], [-2.05, 6.52, 16.26], [-7.43, 14.96, 16.27], [0.73, 4.4, 16.35], [-7.43, 11.73, 17.66], [0.47, 7.54, 17.73], [-11.21, 9.89, 17.74], [-6.58, 9.56, 17.82], [-4.38, 9.99, 17.9], [1.72, 5.67, 17.9], [5.11, 7.77, 17.97], [-5.25, 12.15, 18.05], [-8.3, 13.75, 18.06], [-1.72, 7.69, 18.14], [0.83, 4.32, 19.48], [-7.83, 8.77, 19.5], [-8.43, 11.02, 19.56], [-5.37, 14.79, 19.72], [1.52, 2.16, 19.73], [-7.63, 15.1, 19.74], [2.33, 6.8, 19.89], [-3.75, 10.56, 20.02], [-1.34, 4.17, 19.97], [-10.01, 8.64, 20.15], [1.71, 5.25, 21.4], [5.25, 7.78, 21.53], [-7.0, 9.43, 21.5], [-8.19, 13.78, 21.54], [-7.85, 11.59, 21.65], [-1.71, 7.3, 21.63], [-5.61, 12.0, 21.72], [2.0, 3.02, 21.8], [-0.5, 5.44, 21.82], [-4.81, 9.82, 21.82], [-0.87, 8.54, 23.34], [4.37, 6.54, 23.25], [2.08, 6.42, 23.28], [-0.55, 2.18, 23.67], [-1.39, 4.28, 23.43], [-7.67, 8.61, 23.46], [-5.65, 14.76, 23.54], [-8.27, 10.82, 23.74], [-10.51, 10.59, 23.68], [-5.45, 8.76, 23.74], [-1.32, 13.75, 6.61], [-3.74, 7.99, 6.57], [2.09, 9.45, 6.56], [-5.23, 5.13, 6.65], [1.32, 11.55, 6.81], [-4.8, 15.88, 6.82], [-2.67, 3.27, 6.96], [-1.01, 11.7, 6.9], [-3.49, 14.14, 6.77], [4.25, 9.81, 6.98], [-9.91, 8.54, 8.19], [-4.77, 6.59, 8.19], [-7.12, 6.39, 8.32], [-3.54, 10.9, 8.48], [-4.55, 12.91, 8.44], [1.5, 8.61, 8.51], [-2.56, 6.32, 8.6], [0.96, 10.8, 8.83], [-1.37, 10.64, 8.8], [3.73, 8.72, 8.84], [-4.38, 16.02, 10.21], [-2.57, 3.24, 10.26], [-5.09, 5.6, 10.24], [-3.53, 13.88, 10.34], [-7.43, 5.67, 10.44], [-1.35, 1.36, 10.42], [-1.0, 12.1, 10.51], [-8.32, 7.83, 10.58], [-2.2, 9.42, 10.6], [-4.76, 3.39, 10.66], [-5.25, 8.62, 11.97], [-1.72, 4.45, 12.05], [-5.38, 15.34, 12.06], [0.73, 10.47, 12.2], [-4.58, 6.47, 12.29], [-1.53, 10.79, 12.29], [-3.78, 11.11, 12.38], [-6.83, 6.24, 12.52], [-7.43, 8.49, 12.53], [-3.9, 4.32, 12.61], [-1.33, 0.94, 13.92], [-0.85, 12.14, 14.0], [-3.9, 13.74, 14.01], [-2.05, 9.49, 14.08], [-4.77, 15.9, 14.16], [1.33, 11.59, 14.16], [-8.68, 7.7, 14.24], [-4.05, 7.37, 14.31], [2.58, 9.72, 14.33], [-1.72, 14.16, 14.4], [-3.78, 4.23, 15.71], [-1.72, 10.93, 15.79], [-1.0, 2.11, 15.8], [-6.58, 6.61, 15.94], [1.53, 8.63, 16.03], [-4.58, 12.95, 16.03], [0.47, 10.65, 16.12], [-5.11, 15.15, 16.26], [-4.38, 6.33, 16.27], [-2.32, 13.03, 16.35], [-4.38, 3.1, 17.66], [-8.68, 7.54, 17.73], [-2.05, 9.89, 17.74], [2.58, 9.56, 17.82], [-1.33, 1.36, 17.9], [-7.43, 5.67, 17.9], [-4.05, 7.77, 17.97], [-2.2, 3.52, 18.05], [-5.25, 5.12, 18.06], [-10.88, 7.69, 18.14], [-2.19, 12.96, 19.49], [1.35, 8.77, 19.51], [0.75, 11.04, 19.58], [-2.33, 6.17, 19.73], [-1.5, 10.82, 19.71], [-4.57, 6.46, 19.75], [-6.81, 6.81, 19.9], [-0.73, 1.91, 20.04], [-4.37, 12.81, 19.95], [-0.85, 8.65, 20.15], [-7.4, 5.29, 21.43], [-3.88, 7.79, 21.56], [2.18, 9.46, 21.52], [-5.09, 5.19, 21.6], [1.35, 11.62, 21.69], [-4.78, 15.89, 21.65], [-2.52, 3.36, 21.77], [-1.0, 11.72, 21.77], [-3.51, 14.02, 21.82], [4.38, 9.81, 21.91], [-9.96, 8.44, 23.39], [-4.77, 6.67, 23.3], [-7.03, 6.42, 23.39], [-3.61, 10.85, 23.43], [-4.5, 12.91, 23.38], [1.48, 8.6, 23.45], [-2.71, 6.04, 23.91], [0.86, 10.79, 23.77], [-1.4, 10.68, 23.6], [3.71, 8.61, 23.72], [-0.02, 6.45, 36.64], [-5.36, 7.8, 36.64], [-7.28, 10.36, 35.14], [-0.12, 9.65, 35.14], [-3.7, 10.01, 35.16], [-2.68, 7.13, 35.16], [-5.25, 7.84, 33.61], [-0.12, 6.42, 33.61], [-2.17, 8.93, 32.09], [-3.2, 5.34, 32.09], [-6.75, 5.69, 32.07], [-7.76, 8.57, 32.07], [-0.13, 6.45, 30.65], [-5.25, 7.83, 30.47], [-5.28, 4.45, 28.83], [-8.28, 6.61, 28.93], [-3.7, 9.96, 28.88], [-2.67, 7.12, 29.02], [-5.16, 7.43, 27.39], [-0.04, 6.29, 27.8], [-1.64, 7.65, 25.45], [-3.23, 5.0, 26.34], [-7.35, 5.71, 25.32], [-7.7, 8.58, 26.6], [-2.05, 12.21, 36.64], [-7.39, 13.55, 36.64], [2.89, 7.49, 35.14], [-8.26, 6.77, 35.14], [-5.74, 15.76, 35.16], [-4.72, 12.89, 35.16], [-7.28, 13.6, 33.61], [-2.15, 12.17, 33.61], [-4.2, 14.69, 32.09], [-5.23, 11.09, 32.09], [-8.78, 11.45, 32.07], [2.41, 5.7, 32.07], [-2.26, 12.15, 30.37], [-7.11, 13.61, 30.41], [-7.18, 10.49, 29.03], [2.1, 4.05, 28.72], [-5.64, 15.83, 28.85], [-4.79, 12.91, 28.17], [-7.62, 14.39, 26.86], [-2.0, 11.86, 26.91], [-4.58, 15.74, 25.37], [-4.66, 10.01, 25.49], [-8.09, 11.55, 25.62], [1.68, 5.56, 25.05], [-10.19, 9.33, 36.64], [2.78, 10.67, 36.64], [-5.25, 4.61, 35.14], [1.91, 3.9, 35.14], [-1.67, 4.25, 35.16], [-0.65, 1.38, 35.16], [2.89, 10.72, 33.61], [-10.29, 9.29, 33.61], [-0.13, 3.18, 32.09], [4.94, 8.21, 32.09], [1.39, 8.57, 32.07], [0.37, 11.45, 32.07], [-10.2, 9.28, 30.47], [2.93, 10.75, 30.68], [3.2, 7.58, 29.49], [-0.17, 9.66, 28.94], [-1.66, 4.27, 29.28], [-0.54, 1.43, 29.16], [2.91, 10.68, 27.82], [-10.26, 9.64, 27.4], [-0.14, 3.37, 26.54], [4.74, 9.35, 25.61], [1.79, 8.09, 26.7], [0.84, 10.95, 25.78]], "relaxed_positions_A": [[1.73, 5.12, 6.61], [5.41, 7.99, 6.57], [-7.06, 9.45, 6.56], [-8.28, 13.76, 6.65], [-7.83, 11.55, 6.81], [-1.75, 7.25, 6.82], [-5.72, 11.9, 6.96], [2.04, 3.06, 6.9], [-0.43, 5.51, 6.77], [-4.91, 9.81, 6.98], [-0.76, 8.54, 8.19], [4.39, 6.59, 8.19], [2.03, 6.39, 8.32], [-0.49, 2.27, 8.48], [-1.5, 4.28, 8.44], [-7.66, 8.61, 8.51], [-5.61, 14.95, 8.6], [-8.19, 10.8, 8.83], [-10.52, 10.64, 8.8], [-5.42, 8.72, 8.84], [-1.33, 7.39, 10.21], [-5.62, 11.87, 10.26], [-8.14, 14.23, 10.24], [-0.47, 5.25, 10.34], [1.72, 5.67, 10.44], [-4.4, 9.99, 10.42], [2.05, 3.47, 10.51], [0.83, 7.83, 10.58], [-11.36, 9.42, 10.6], [-7.81, 12.02, 10.66], [3.9, 8.62, 11.97], [-4.77, 13.08, 12.05], [-2.32, 6.71, 12.06], [-8.43, 10.47, 12.2], [4.58, 6.47, 12.29], [1.53, 2.16, 12.29], [-0.73, 2.48, 12.38], [2.32, 6.24, 12.52], [1.72, 8.49, 12.53], [-6.95, 12.95, 12.61], [-4.38, 9.57, 13.92], [2.2, 3.51, 14.0], [-0.85, 5.11, 14.01], [-11.21, 9.49, 14.08], [-1.72, 7.27, 14.16], [-7.82, 11.59, 14.16], [0.47, 7.7, 14.24], [5.11, 7.37, 14.31], [-6.58, 9.72, 14.33], [1.33, 5.53, 14.4], [-6.83, 12.86, 15.71], [1.33, 2.3, 15.79], [-4.05, 10.74, 15.8], [2.58, 6.61, 15.94], [-7.63, 8.63, 16.03], [-1.53, 4.32, 16.03], [-8.68, 10.65, 16.12], [-2.05, 6.52, 16.26], [-7.43, 14.96, 16.27], [0.73, 4.4, 16.35], [-7.43, 11.73, 17.66], [0.47, 7.54, 17.73], [-11.21, 9.89, 17.74], [-6.58, 9.56, 17.82], [-4.38, 9.99, 17.9], [1.72, 5.67, 17.9], [5.11, 7.77, 17.97], [-5.25, 12.15, 18.05], [-8.3, 13.75, 18.06], [-1.72, 7.69, 18.14], [0.84, 4.31, 19.44], [-7.83, 8.78, 19.51], [-8.43, 11.03, 19.53], [-5.36, 14.79, 19.69], [1.53, 2.16, 19.74], [-7.63, 15.1, 19.76], [2.32, 6.8, 19.86], [-3.77, 10.55, 19.99], [-1.33, 4.18, 20.0], [-10.0, 8.64, 20.11], [1.72, 5.24, 21.41], [5.26, 7.78, 21.5], [-6.98, 9.44, 21.48], [-8.17, 13.79, 21.53], [-7.84, 11.61, 21.64], [-1.73, 7.26, 21.68], [-5.6, 12.01, 21.7], [2.02, 3.02, 21.76], [-0.49, 5.4, 21.8], [-4.79, 9.82, 21.85], [-0.86, 8.6, 23.27], [4.39, 6.59, 23.24], [2.1, 6.5, 23.19], [-0.54, 2.16, 23.55], [-1.41, 4.28, 23.47], [-7.65, 8.65, 23.46], [-5.61, 14.83, 23.51], [-8.25, 10.84, 23.68], [-10.5, 10.67, 23.7], [-5.42, 8.74, 23.73], [-1.32, 13.75, 6.61], [-3.74, 7.99, 6.57], [2.09, 9.45, 6.56], [-5.23, 5.13, 6.65], [1.32, 11.55, 6.81], [-4.8, 15.88, 6.82], [-2.67, 3.27, 6.96], [-1.01, 11.7, 6.9], [-3.49, 14.14, 6.77], [4.25, 9.81, 6.98], [-9.91, 8.54, 8.19], [-4.77, 6.59, 8.19], [-7.12, 6.39, 8.32], [-3.54, 10.9, 8.48], [-4.55, 12.91, 8.44], [1.5, 8.61, 8.51], [-2.56, 6.32, 8.6], [0.96, 10.8, 8.83], [-1.37, 10.64, 8.8], [3.73, 8.72, 8.84], [-4.38, 16.02, 10.21], [-2.57, 3.24, 10.26], [-5.09, 5.6, 10.24], [-3.53, 13.88, 10.34], [-7.43, 5.67, 10.44], [-1.35, 1.36, 10.42], [-1.0, 12.1, 10.51], [-8.32, 7.83, 10.58], [-2.2, 9.42, 10.6], [-4.76, 3.39, 10.66], [-5.25, 8.62, 11.97], [-1.72, 4.45, 12.05], [-5.38, 15.34, 12.06], [0.73, 10.47, 12.2], [-4.58, 6.47, 12.29], [-1.53, 10.79, 12.29], [-3.78, 11.11, 12.38], [-6.83, 6.24, 12.52], [-7.43, 8.49, 12.53], [-3.9, 4.32, 12.61], [-1.33, 0.94, 13.92], [-0.85, 12.14, 14.0], [-3.9, 13.74, 14.01], [-2.05, 9.49, 14.08], [-4.77, 15.9, 14.16], [1.33, 11.59, 14.16], [-8.68, 7.7, 14.24], [-4.05, 7.37, 14.31], [2.58, 9.72, 14.33], [-1.72, 14.16, 14.4], [-3.78, 4.23, 15.71], [-1.72, 10.93, 15.79], [-1.0, 2.11, 15.8], [-6.58, 6.61, 15.94], [1.53, 8.63, 16.03], [-4.58, 12.95, 16.03], [0.47, 10.65, 16.12], [-5.11, 15.15, 16.26], [-4.38, 6.33, 16.27], [-2.32, 13.03, 16.35], [-4.38, 3.1, 17.66], [-8.68, 7.54, 17.73], [-2.05, 9.89, 17.74], [2.58, 9.56, 17.82], [-1.33, 1.36, 17.9], [-7.43, 5.67, 17.9], [-4.05, 7.77, 17.97], [-2.2, 3.52, 18.05], [-5.25, 5.12, 18.06], [-10.88, 7.69, 18.14], [-2.2, 12.95, 19.44], [1.32, 8.78, 19.52], [0.73, 11.04, 19.54], [-2.33, 6.16, 19.69], [-1.51, 10.8, 19.74], [-4.57, 6.47, 19.77], [-6.83, 6.81, 19.85], [-0.72, 1.92, 19.99], [-4.36, 12.81, 19.98], [-0.86, 8.63, 20.12], [-7.41, 5.3, 21.42], [-3.9, 7.78, 21.53], [2.19, 9.48, 21.45], [-5.1, 5.2, 21.55], [1.35, 11.64, 21.66], [-4.77, 15.91, 21.67], [-2.51, 3.38, 21.74], [-1.02, 11.72, 21.74], [-3.52, 14.01, 21.79], [4.38, 9.83, 21.88], [-9.97, 8.5, 23.38], [-4.77, 6.64, 23.31], [-7.04, 6.49, 23.28], [-3.63, 10.86, 23.45], [-4.53, 12.92, 23.39], [1.49, 8.65, 23.4], [-2.56, 6.23, 23.7], [0.86, 10.81, 23.64], [-1.39, 10.74, 23.61], [3.72, 8.66, 23.66], [0.01, 6.56, 36.64], [-5.33, 7.91, 36.64], [-7.25, 10.47, 35.14], [-0.09, 9.76, 35.14], [-3.68, 10.12, 35.17], [-2.66, 7.24, 35.17], [-5.22, 7.95, 33.61], [-0.09, 6.52, 33.62], [-2.14, 9.04, 32.09], [-3.17, 5.44, 32.09], [-6.72, 5.8, 32.07], [-7.74, 8.68, 32.07], [-0.12, 6.56, 30.68], [-5.24, 7.96, 30.51], [-5.26, 4.55, 29.1], [-8.31, 6.68, 29.01], [-3.75, 10.13, 28.91], [-2.63, 7.26, 29.03], [-5.22, 7.47, 27.5], [0.06, 6.47, 27.82], [-1.59, 7.69, 25.33], [-3.25, 5.2, 26.43], [-7.37, 5.69, 25.17], [-7.7, 8.59, 26.6], [-2.02, 12.31, 36.64], [-7.36, 13.66, 36.64], [2.92, 7.6, 35.14], [-8.23, 6.88, 35.14], [-5.71, 15.87, 35.17], [-4.69, 12.99, 35.17], [-7.25, 13.7, 33.61], [-2.12, 12.28, 33.62], [-4.17, 14.8, 32.09], [-5.2, 11.2, 32.09], [-8.76, 11.56, 32.07], [2.43, 5.8, 32.07], [-2.23, 12.23, 30.43], [-7.09, 13.74, 30.43], [-7.19, 10.57, 28.99], [2.07, 4.11, 29.14], [-5.64, 15.89, 28.8], [-4.8, 12.99, 28.14], [-7.7, 14.42, 26.85], [-1.97, 12.01, 26.95], [-4.59, 15.86, 25.33], [-4.57, 9.93, 25.48], [-7.83, 11.6, 25.51], [1.67, 5.62, 24.94], [-10.16, 9.44, 36.64], [2.81, 10.78, 36.64], [-5.22, 4.72, 35.14], [1.94, 4.01, 35.14], [-1.64, 4.36, 35.17], [-0.62, 1.49, 35.17], [2.92, 10.83, 33.61], [-10.26, 9.4, 33.62], [-0.11, 3.29, 32.09], [4.97, 8.32, 32.09], [1.42, 8.68, 32.07], [0.4, 11.56, 32.07], [-10.23, 9.37, 30.49], [2.93, 10.84, 30.65], [3.09, 7.68, 29.36], [-0.22, 9.76, 28.86], [-1.65, 4.4, 29.29], [-0.59, 1.48, 29.13], [2.93, 10.85, 27.73], [-10.22, 9.77, 27.42], [0.05, 3.58, 26.68], [4.76, 9.46, 25.49], [1.7, 8.36, 26.58], [0.97, 11.41, 25.55]], "largest_force_eV_per_A": 0.068}, "notes_on_the_results": {"warnings": ["The slab of Dy₂O₃ carries a field, by which its levels are put 0.18 eV lower at the interface than in its middle. The values are less sure for that.", "The joined cell has rearranged, moving an atom of Nd in NdMg₂ by 1.6 Å, and another search could end elsewhere."]}, "run_times": ["structure search with the learned potential PET-MAD and D3 (272 atoms): 2,402 s on 16 vCPUs (AMD EPYC).", "r²SCAN+rVV10 potentials and edges of a bulk crystal in our DFT code (40 atoms): 9 s on 16 vCPUs (AMD EPYC).", "HSE06 band edges of a bulk crystal in our DFT code (40 atoms): 116 s on 60 vCPUs (AMD EPYC).", "r²SCAN+rVV10 relaxation of a slab in our DFT code (272 atoms): 3,669 s on 60 vCPUs (Intel Xeon).", "r²SCAN+rVV10 single point of a slab in our DFT code, 3 runs (272 atoms): 560 to 723 s each on 60 vCPUs (AMD EPYC, Intel Xeon).", "r²SCAN+rVV10 relaxation of a slab in our DFT code, 7 runs (72 to 272 atoms): 70 to 3,852 s each on 16 vCPUs (AMD EPYC, Intel Xeon).", "r²SCAN+rVV10 single point of a slab in our DFT code, 4 runs (72 to 200 atoms): 81 to 248 s each on 16 vCPUs (AMD EPYC, Intel Xeon).", "r²SCAN+rVV10 relaxation of a slab in our DFT code, with no result as it stopped with an error, 2 runs: 504 to 532 s each on 16 vCPUs (Intel Xeon)."]}